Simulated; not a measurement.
{"series": "Reactions of CrO2Cl2 in the gas: abstraction at Cr–Cl", "what_changes": "the other molecule", "about": "These values are gathered from the members' own records, and the series may have further members that aren't given here. A pair of members is compared in the methods that have both. The methods disagree on it if two put it in opposite orders, each by more than any stated margin, and it's otherwise too close to tell if one is within that margin. Signs are counted likewise. A percentage is null where the mean size is within the margin. Agreement between methods doesn't show that they're right.", "quantities": [{"quantity": "the reaction's enthalpy at 298 K, in kJ/mol", "methods_and_checks": ["Single points in def2-TZVPD in PySCF, on ωB97X-D3(BJ) structures (or in a few cases ωB97X-V's) that the learned potential OrbMol-v2 proposed, with harmonic thermal terms. Each is one reaction of free molecules in the gas, which was listed by rule, and the pair may react faster in another way. Against measurements on small molecules, ωB97M-V missed three of our five marks. Its reaction enthalpies are off by 7 kJ/mol on average (8%) in 27 cases with no transition metal, which passed, and by 20 (24%) in 14 with one, which missed. Its 16 rates of abstraction are off threefold on average, which passed. Its 12 other rates are off twentyfold, and their changes between like cases by 106%, which missed. The worst are its only two of transition metals: Ti(NMe2)4 with NH3 is ten million times too slow, for no known reason, and Fe(CO)4 with H2, which changes spin, 20,000 times too fast. Its 20 activation energies are off by 7 kJ/mol (42%), which missed. In that order CCSD(T), which lacks that Ti case, is off by 6%, 16%, elevenfold, eightfold and 21%. Four more cases have no calculated rate. Nearly all the rates are of silanes and germanes, and none is of Mo, W, Ru, Rh or Ir, nor of an exchange between centres, a silylation, an addition to an oxo or a transfer of O."], "members": [{"member": "CrO2Cl2 + CH3 → CrO2Cl + CH3Cl", "note": "Its own record has doubts.", "ωB97M-V": -93.6, "PW6B95-D3(BJ)": -81.2, "PBE0-D3(BJ)": -71.3, "r²SCAN-D4": -7.2}, {"member": "CrO2Cl2 + H → CrO2Cl + HCl", "note": "Its own record has doubts.", "ωB97M-V": -169.9, "PW6B95-D3(BJ)": -155.2, "PBE0-D3(BJ)": -143.3, "r²SCAN-D4": -98.3}, {"member": "CrO2Cl2 + SiCl3 → CrO2Cl + SiCl4", "note": "Its own record has doubts.", "ωB97M-V": -202.9, "PW6B95-D3(BJ)": -176.5, "PBE0-D3(BJ)": -166.9, "r²SCAN-D4": -115.4}, {"member": "CrO2Cl2 + SiH3 → CrO2Cl + SiH3Cl", "note": "Its own record has doubts.", "ωB97M-V": -200.3, "PW6B95-D3(BJ)": -181.1, "PBE0-D3(BJ)": -167.5, "r²SCAN-D4": -115.6}], "agreement": {"margin": 4.0, "all methods": {"on_each_member's_sign": {"agree": 4, "disagree": 0}, "on_each_pair's_order": {"agree": 5, "disagree": 0, "too_close_to_tell": 1}}, "PW6B95-D3(BJ) against ωB97M-V": {"on_each_member's_sign": {"agree": 4, "disagree": 0}, "on_each_pair's_order": {"agree": 5, "disagree": 0, "too_close_to_tell": 1}, "mean_difference": 18.2, "mean_absolute_difference_as_percent_of_the_mean_size": 10.9, "mean_absolute_difference_in_changes_between_members_as_percent_of_their_mean_size": 13.0}, "PBE0-D3(BJ) against ωB97M-V": {"on_each_member's_sign": {"agree": 4, "disagree": 0}, "on_each_pair's_order": {"agree": 5, "disagree": 0, "too_close_to_tell": 1}, "mean_difference": 29.4, "mean_absolute_difference_as_percent_of_the_mean_size": 17.7, "mean_absolute_difference_in_changes_between_members_as_percent_of_their_mean_size": 13.2}, "r²SCAN-D4 against ωB97M-V": {"on_each_member's_sign": {"agree": 4, "disagree": 0}, "on_each_pair's_order": {"agree": 5, "disagree": 0, "too_close_to_tell": 1}, "mean_difference": 82.6, "mean_absolute_difference_as_percent_of_the_mean_size": 49.5, "mean_absolute_difference_in_changes_between_members_as_percent_of_their_mean_size": 13.8}}}, {"quantity": "the enthalpy of the fastest path's highest saddle over the free reactants at 298 K, in kJ/mol", "methods_and_checks": ["Single points in def2-TZVPD in PySCF, on ωB97X-D3(BJ) structures (or in a few cases ωB97X-V's) that the learned potential OrbMol-v2 proposed, with harmonic thermal terms. Each is one reaction of free molecules in the gas, which was listed by rule, and the pair may react faster in another way. Against measurements on small molecules, ωB97M-V missed three of our five marks. Its reaction enthalpies are off by 7 kJ/mol on average (8%) in 27 cases with no transition metal, which passed, and by 20 (24%) in 14 with one, which missed. Its 16 rates of abstraction are off threefold on average, which passed. Its 12 other rates are off twentyfold, and their changes between like cases by 106%, which missed. The worst are its only two of transition metals: Ti(NMe2)4 with NH3 is ten million times too slow, for no known reason, and Fe(CO)4 with H2, which changes spin, 20,000 times too fast. Its 20 activation energies are off by 7 kJ/mol (42%), which missed. In that order CCSD(T), which lacks that Ti case, is off by 6%, 16%, elevenfold, eightfold and 21%. Four more cases have no calculated rate. Nearly all the rates are of silanes and germanes, and none is of Mo, W, Ru, Rh or Ir, nor of an exchange between centres, a silylation, an addition to an oxo or a transfer of O."], "members": [{"member": "CrO2Cl2 + CH3 → CrO2Cl + CH3Cl", "note": "Its own record has doubts.", "ωB97M-V": 6.1, "PW6B95-D3(BJ)": -10.8, "PBE0-D3(BJ)": -9.4, "r²SCAN-D4": -12.3}, {"member": "CrO2Cl2 + H → CrO2Cl + HCl", "note": "Its own record has doubts.", "ωB97M-V": 21.4, "PW6B95-D3(BJ)": 8.6, "PBE0-D3(BJ)": 6.0, "r²SCAN-D4": -7.5}, {"member": "CrO2Cl2 + SiH3 → CrO2Cl + SiH3Cl", "note": "Its own record has doubts.", "ωB97M-V": -7.8, "PW6B95-D3(BJ)": -29.3, "PBE0-D3(BJ)": -26.2, "r²SCAN-D4": -26.2}], "agreement": {"margin": 4.0, "all methods": {"on_each_member's_sign": {"agree": 1, "disagree": 2}, "on_each_pair's_order": {"agree": 3, "disagree": 0}}, "PW6B95-D3(BJ) against ωB97M-V": {"on_each_member's_sign": {"agree": 2, "disagree": 1}, "on_each_pair's_order": {"agree": 3, "disagree": 0}, "mean_difference": -17.1, "mean_absolute_difference_as_percent_of_the_mean_size": 145.0, "mean_absolute_difference_in_changes_between_members_as_percent_of_their_mean_size": 29.8}, "PBE0-D3(BJ) against ωB97M-V": {"on_each_member's_sign": {"agree": 2, "disagree": 1}, "on_each_pair's_order": {"agree": 3, "disagree": 0}, "mean_difference": -16.4, "mean_absolute_difference_as_percent_of_the_mean_size": 139.7, "mean_absolute_difference_in_changes_between_members_as_percent_of_their_mean_size": 10.3}, "r²SCAN-D4 against ωB97M-V": {"on_each_member's_sign": {"agree": 1, "disagree": 2}, "on_each_pair's_order": {"agree": 3, "disagree": 0}, "mean_difference": -21.9, "mean_absolute_difference_as_percent_of_the_mean_size": 186.1, "mean_absolute_difference_in_changes_between_members_as_percent_of_their_mean_size": 36.0}}}]}